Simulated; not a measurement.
{"subject": "Segregation of Sb to the Σ5 (001) twist boundary of Mo (bcc)", "series": ["Guests at the Σ5 (001) twist boundary of Mo (bcc), in which the guest changes", "Sb at the grain boundaries of Mo (bcc), in which the boundary changes", "Sb at the Σ5 (001) twist boundary of bcc metals, in which the host changes"], "method": "Plane-wave PAW r²SCAN, at a cutoff of 450 eV, with no spin–orbit coupling, zero-point energy or entropy. The periodic cell has 164 sites and one guest for every 0.99 nm² of the boundary, 10.0 Å from its images. Its size is fixed, and its second boundary, whose atoms are held, is 13.1 Å away. The learned potential PET-MAD proposed forms at the boundary from 29 starts. r²SCAN relaxed 7 of those forms, mostly the likeliest to be lowest. The perfect crystal, in a cell of 128 sites, was searched likewise. The starts had the guest both on sites and in holes, and an atom that it replaces goes to the perfect crystal. The boundary has more symmetry than the whole cell, so some of the forms that were relaxed may be near copies. Only the lowest of any that match is listed. A guest beside a vacancy wasn't tried, and a large one may lie lower there. Relaxations ran to 0.015 eV/Å, looser than the program's default, on 4 k-points with a Gaussian smearing of 0.25 eV. Each energy is a single point on 22 k-points, at a smearing of 0.15 eV, with a search for lower electronic states, extrapolated to no smearing. In those the program solves a few k-points and interpolates to the rest, which isn't its default, and the search's trials take a coarser mesh. The other cells' meshes are about as dense. The other methods are such single points on r²SCAN's lowest structures, scaled to their own volume of Mo: PBEsol (300 eV, lengths × 0.9932) and RPBE (300 eV, lengths × 1.008). Neighbours are an element's atoms up to 1.25 times as far as its nearest. A segregation energy is a form's energy less that of the guest's lowest form in the perfect crystal, so a negative one means that the boundary binds it. Whether the guest would dissolve or precipitate isn't tested.", "known_errors": "In our tests on 14 cases in metals, twice the area moved the lowest segregation energy by 0.04 eV on average (6% of the mean size, and at most 0.20 eV), and the change in the work of separation by 0.05 eV on average (5% of the mean size, and at most 0.39 eV). Harder searches on other potentials found a form over 0.05 eV lower, in the bulk or at the boundary, in none of 40 random cases, and on the faces in 1 of 40.", "lab_check": "This sort missed its lab check, of segregation energies in metals. Differences between guests' enthalpies in one metal were off by 0.43 eV, or 139% of their measured size. The median of three of our higher-energy boundaries stood for a polycrystal. Ours is the lowest site's energy at 0 K, while a measurement is made hot, and averages over many sites.", "clean_boundary": {"method": "r²SCAN", "crystal": "bcc", "sigma": 5, "disorientation_deg": 36.87, "energy_J_m2": 2.285, "excess_volume_A": 0.18, "work_of_separation_J_m2": 4.71, "roomiest_hole_radius_A": 2.09, "roomiest_hole_radius_in_the_bulk_A": 1.76, "repeat_in_coincidence_cells": 1, "found_by": "A search of 1,030 trials on interatomic potentials, ranked by the learned PET-MAD, varied the grains' slide, the boundary's number of atoms and its repeat, at the crystal's composition. r²SCAN relaxed the lowest candidates, and this is the lowest of those that ended soundly, or the simplest that ties with it. Another form lies within 3% of its energy."}, "in_the_perfect_crystal": [{"form": "in place of Mo", "r²SCAN": {"site_without_the_guest": {"neighbours": "14 Mo at a mean 2.91 Å", "Voronoi_volume_A3": 15.6}, "guest_to_neighbours_A": {"Mo": [2.79, 2.79, 2.79, 2.79, 2.8, 2.8, 2.8, 2.8, 3.15, 3.15, 3.15, 3.15, 3.15, 3.15]}, "guest_Voronoi_volume_A3": 16.5, "largest_move_of_the_host_A": 0.07, "guest_Bader_charge_e": -0.5}}], "at_the_boundary": [{"form": "in place of Mo, 0.4 Å from the plane", "r²SCAN": {"site_without_the_guest": {"neighbours": "10 Mo at a mean 2.78 Å", "Voronoi_volume_A3": 15.8}, "guest_to_neighbours_A": {"Mo": [2.61, 2.68, 2.76, 2.77, 2.79, 2.81, 2.96, 2.96, 3.05, 3.06, 3.24]}, "guest_Voronoi_volume_A3": 17.1, "largest_move_of_the_host_A": 0.18, "guest_Bader_charge_e": -0.56, "segregation_energy_eV": -0.82}}, {"form": "in place of Mo, on the plane (the roomiest site)", "r²SCAN": {"site_without_the_guest": {"neighbours": "12 Mo at a mean 2.93 Å", "Voronoi_volume_A3": 17.3}, "guest_to_neighbours_A": {"Mo": [2.74, 2.74, 2.9, 2.9, 2.91, 2.92, 2.93, 2.93, 3.05, 3.05, 3.27, 3.28]}, "guest_Voronoi_volume_A3": 18.2, "largest_move_of_the_host_A": 0.16, "guest_Bader_charge_e": -0.43, "segregation_energy_eV": -0.79}}, {"form": "in place of Mo, 1.9 Å from the plane", "r²SCAN": {"site_without_the_guest": {"neighbours": "11 Mo at a mean 2.83 Å", "Voronoi_volume_A3": 15.9}, "guest_to_neighbours_A": {"Mo": [2.6, 2.69, 2.78, 2.79, 2.89, 2.9, 2.93, 2.99, 3.06, 3.07, 3.13, 3.16]}, "guest_Voronoi_volume_A3": 17.4, "largest_move_of_the_host_A": 0.37, "guest_Bader_charge_e": -0.53, "segregation_energy_eV": -0.67}}, {"form": "in place of Mo, 1.9 Å from the plane (the tightest site)", "r²SCAN": {"site_without_the_guest": {"neighbours": "13 Mo at a mean 2.87 Å", "Voronoi_volume_A3": 15.3}, "guest_to_neighbours_A": {"Mo": [2.75, 2.75, 2.75, 2.75, 2.76, 2.76, 2.78, 2.78, 3.04, 3.06, 3.06, 3.4, 3.4]}, "guest_Voronoi_volume_A3": 16.3, "largest_move_of_the_host_A": 0.23, "guest_Bader_charge_e": -0.57, "segregation_energy_eV": -0.3}}], "lowest_form": {"segregation_energy_eV": {"r²SCAN": -0.82, "PBEsol": -0.74, "RPBE": -0.78}, "agreement": "The methods agree on the sign. In r²SCAN, PBEsol and RPBE the boundary binds the guest. They span 0.08 eV, or 10% of the largest."}, "cohesion": {"method": "The cell is parted at the weakest cut that was found for the clean boundary (others may be as weak) by 13 Å of vacuum, with a dipole correction, and relaxed. The change in the work of separation is the guest's energy on the faces less that in its lowest form at the boundary (Rice and Wang's measure), so a positive one strengthens it and a negative one embrittles it. This is ideal brittle parting, with no plasticity, and it matters only as far as the guest gathers there. r²SCAN relaxed 4 of the potential's forms on the faces.", "lab_check": "This sort passed its lab check, of the sign of a guest's effect on cohesion in metals. Most of those measurements are loose, and the size of the change is unchecked.", "doubts": ["Some of these results are doubtful; see the notes after them."], "with_the_guest_in_its_lowest_form_on_or_just_under_either_face": {"form": "in place of Mo, 0.3 Å beyond the outermost plane of a face", "r²SCAN": {"site_without_the_guest": {"neighbours": "5 Mo at a mean 2.61 Å"}, "guest_to_neighbours_A": {"Mo": [2.81, 2.81, 2.81, 2.81, 3.05]}, "largest_move_of_the_host_A": 0.49, "guest_Bader_charge_e": -0.65, "change_in_work_function_eV": 0.39, "segregation_energy_eV": -3.7}, "change_in_work_of_separation_eV_per_guest": {"r²SCAN": -2.88, "PBEsol": -2.77, "RPBE": -2.7}, "at_this_coverage": {"r²SCAN": {"J_m2": -0.46, "percent_of_the_clean_work": -9.9}}, "agreement": "The methods agree on the sign. In r²SCAN, PBEsol and RPBE it lowers the work of separation of the boundary. They span 0.18 eV, or 6% of the largest."}, "with_the_guest_left_where_that_cut_finds_it": {"form": "in place of Mo, 1.0 Å beneath the outermost plane of a face, though open to the vacuum", "r²SCAN": {"site_without_the_guest": {"neighbours": "5 Mo at a mean 2.67 Å"}, "guest_off_that_site_A": 0.44, "guest_to_neighbours_A": {"Mo": [2.9, 2.9, 2.9, 2.9, 3.26, 3.26, 3.26, 3.26, 3.37]}, "largest_move_of_the_host_A": 0.49, "guest_Bader_charge_e": -0.54, "change_in_work_function_eV": 0.02, "segregation_energy_eV": -3.09}, "change_in_work_of_separation_eV_per_guest": {"r²SCAN": -2.27, "PBEsol": -2.22, "RPBE": -2.14}, "at_this_coverage": {"r²SCAN": {"J_m2": -0.37, "percent_of_the_clean_work": -7.8}}, "agreement": "The methods agree on the sign. In r²SCAN, PBEsol and RPBE it lowers the work of this parting, which isn't the easiest. They span 0.13 eV, or 6% of the largest."}, "notes_on_the_results": {"doubts": ["The host's moves on the faces count from a stored cell, which moves by up to 0.5 Å with no guest."]}}, "structure": {"about": "The lowest form at the boundary, relaxed in r²SCAN, in Å, from the guest outwards. The boundary is normal to z.", "cell": [[9.964, 0.0, 0.0], [0.0, 9.964, 0.0], [-1.984, 1.984, 26.197]], "atoms": "Sb 0.00 0.00 0.00; Mo 0.42 0.88 2.42; Mo 1.08 -1.99 -1.43; Mo -2.29 -0.59 -1.42; Mo -1.90 1.86 0.78; Mo 1.90 1.26 -1.60; Mo -1.23 -2.53 -0.06; Mo 2.91 -0.43 0.27; Mo -1.01 2.29 -1.57; Mo -0.12 0.20 -3.05; Mo 0.87 2.92 0.31; Mo 1.25 -2.09 2.14; Mo -2.50 -0.37 2.15; Mo -0.63 -1.23 3.79; Mo -1.12 -2.73 -3.06; Mo 2.87 -0.76 -3.09; Mo 3.30 1.66 2.29; Mo -1.68 -3.32 2.27; Mo 0.63 -4.27 0.76; Mo -0.63 3.76 2.33; Mo -4.35 0.70 0.75; Mo 2.37 -0.25 3.79; Mo -1.66 1.76 3.79; Mo 3.12 -3.18 0.76; Mo 3.79 2.47 -0.02; Mo 0.91 3.23 -3.07; Mo -3.12 1.24 -3.07; Mo -4.07 -2.13 0.36; Mo 1.37 2.79 3.80; Mo 0.88 -1.76 -4.60; Mo 4.77 0.17 -1.57; Mo 3.96 -2.70 -1.58; Mo -0.21 -4.81 -1.56; Mo 4.37 -1.23 2.32; Mo -3.10 -3.75 -1.57; Mo -2.15 4.62 0.35; Mo -2.11 -0.75 -4.60; Mo 1.87 1.23 -4.65; Mo -3.97 3.08 -1.37; Mo -3.79 2.92 2.09; Mo 1.88 -3.77 -3.09; Mo -1.11 2.23 -4.64; Mo 2.74 4.37 -1.37; Mo -4.08 -1.76 -3.06; Mo 3.88 2.27 -3.05; Mo 0.38 0.77 5.38; Mo 2.52 4.57 2.08; Mo -2.13 4.22 -3.06; Mo 0.41 -4.20 3.76; Mo -3.61 -2.21 3.79; Mo 1.36 -2.22 5.33; Mo -2.61 -0.23 5.33; Mo 3.32 -3.23 3.76; Mo -4.57 0.77 3.77; Mo -0.12 0.24 -6.18; Mo -1.62 -3.23 5.36; Mo -4.54 -4.11 2.29; Mo 3.36 1.75 5.37; Mo -0.62 3.75 5.38; Mo -2.61 4.74 3.79; Mo -0.13 -4.75 -4.64; Mo 3.87 -2.75 -4.64; Mo 4.85 0.24 -4.65; Mo -3.11 -3.74 -4.64; Mo -1.12 -2.75 -6.20; Mo 2.87 -0.75 -6.21; Mo 2.88 4.23 -4.61; Mo 4.35 3.75 3.79; Mo -4.10 3.22 -4.59; Mo 4.93 -4.97 -0.02; Mo -3.63 2.76 5.31; Mo 4.36 -1.23 5.37; Mo -3.11 1.24 -6.19; Mo 0.88 3.23 -6.21; Mo -0.62 -1.23 6.92; Mo -1.62 1.76 6.92; Mo 2.37 -0.24 6.93; Mo 4.86 -4.78 -3.05; Mo 1.87 -3.74 -6.20; Mo 2.38 4.75 5.32; Mo 1.37 2.76 6.92; Mo 3.86 2.24 -6.19; Mo -4.10 -1.75 -6.20; Mo -2.12 4.23 -6.20; Mo 0.88 -1.74 -7.74; Mo -2.11 -0.75 -7.75; Mo 0.37 -4.22 6.92; Mo 1.87 1.25 -7.80; Mo -3.61 -2.23 6.92; Mo -1.12 2.24 -7.76; Mo -4.61 -4.22 5.35; Mo 3.36 -3.23 6.91; Mo -4.60 0.76 6.92; Mo 0.38 0.75 8.49; Mo -2.61 4.75 6.93; Mo 1.37 -2.23 8.47; Mo -2.61 -0.23 8.48; Mo 4.36 3.75 6.92; Mo 3.86 -2.74 -7.76; Mo -0.12 -4.74 -7.80; Mo -3.11 -3.73 -7.80; Mo 4.87 -4.74 -6.19; Mo 4.86 0.24 -7.80; Mo -1.62 -3.23 8.52; Mo 2.87 4.23 -7.75; Mo 3.36 1.75 8.52; Mo -0.10 0.25 -9.32; Mo -0.61 3.74 8.53; Mo -4.10 3.24 -7.74; Mo -3.61 2.75 8.47; Mo 2.87 -0.71 -9.35; Mo -1.13 -2.78 -9.34; Mo 0.87 3.24 -9.33; Mo -3.13 1.25 -9.33; Mo 2.37 4.75 8.47; Mo -0.61 -1.26 10.05; Mo 1.85 -3.73 -9.33; Mo -5.59 -1.24 8.52; Mo -1.62 1.77 10.05; Mo -4.11 -1.74 -9.33; Mo 3.86 2.21 -9.34; Mo 2.41 -0.24 10.07; Mo -2.11 4.27 -9.34; Mo 1.38 2.75 10.06; Mo -4.61 -4.23 8.48; Mo -3.61 -2.24 10.06; Mo 0.87 -1.74 -10.79; Mo -2.01 -0.67 -10.81; Mo 3.36 -3.21 10.04; Mo -1.23 2.18 -10.81; Mo -4.64 0.75 10.06; Mo 1.72 1.40 -11.01; Mo -2.57 4.74 10.07; Mo 4.88 -4.73 -9.32; Mo 0.32 0.64 11.54; Mo 0.34 5.73 10.06; Mo 3.76 -2.80 -10.81; Mo 1.38 -2.24 11.51; Mo -2.54 -0.15 11.54; Mo -4.11 3.24 -10.79; Mo -3.27 -3.58 -11.01; Mo 0.03 -4.88 -11.01; Mo -5.60 3.72 10.05; Mo 5.01 0.10 -11.01; Mo -1.76 -3.09 11.73; Mo -0.46 3.59 11.73; Mo 3.22 1.90 11.73; Mo -3.61 2.74 11.51; Mo 2.97 -5.66 -10.81; Mo 2.80 -0.50 -12.35; Mo -0.05 -0.17 -12.74; Mo -1.06 -2.98 -12.35; Mo 2.44 4.84 11.54; Mo -5.45 -1.40 11.73; Mo 3.92 2.00 -12.35; Mo -3.19 1.67 -12.74; Mo 1.79 -3.31 -12.74; Mo 2.62 -0.31 13.07; Mo -4.67 5.63 11.54; Mo -2.18 -5.48 -12.35; Mo -4.85 0.81 13.07; Mo -2.36 4.67 13.07; Mo 0.13 5.79 13.07; Mo 4.93 -5.15 -12.74"}, "run_times": ["relaxations with the learned potential PET-MAD, which propose the guest's sites, 3 runs (128 to 164 atoms): 89 to 333 s each on 16 vCPUs (AMD EPYC, Intel Xeon).", "r²SCAN relaxation, 4 runs (128 to 129 atoms): 177 to 444 s each on 8 vCPUs (AMD EPYC, Intel Xeon).", "r²SCAN single point, with a search for lower electronic states, in the DFT code, 10 runs (128 to 164 atoms): 340 to 2,788 s each on 16 vCPUs (AMD EPYC, Intel Xeon, Intel Xeon 6975P-C).", "PBEsol stresses of the perfect crystal, for its lattice, in the DFT code (1 atoms): 5 s on 16 vCPUs (AMD EPYC).", "PBEsol single point, with a search for lower electronic states, in the DFT code, 2 runs (128 atoms): 144 to 283 s each on 16 vCPUs (AMD EPYC, Intel Xeon).", "RPBE stresses of the perfect crystal, for its lattice, in the DFT code (1 atoms): 4 s on 16 vCPUs (AMD EPYC).", "RPBE single point, with a search for lower electronic states, in the DFT code, 2 runs (128 atoms): 100 to 684 s each on 16 vCPUs (AMD EPYC, Intel Xeon).", "r²SCAN relaxation, 9 runs (164 atoms): 231 to 734 s each on 16 vCPUs (AMD EPYC, Intel Xeon).", "PBEsol single point, with a search for lower electronic states, in the DFT code, 3 runs (164 atoms): 24 to 32 s each on one H100.", "PBEsol single point, with a search for lower electronic states, in the DFT code, 2 runs (164 atoms): 26 to 29 s each on one H200.", "RPBE single point, with a search for lower electronic states, in the DFT code, 3 runs (164 atoms): 28 to 35 s each on one H100.", "RPBE single point, with a search for lower electronic states, in the DFT code, 2 runs (164 atoms): 26 to 32 s each on one H200.", "r²SCAN relaxation (164 atoms): 37 s on one H200.", "r²SCAN relaxation, 7 runs (164 to 165 atoms): 21 to 38 s each on one H100.", "r²SCAN single point, with a search for lower electronic states, in the DFT code (164 atoms): 82 s on one H200.", "r²SCAN single point, with a search for lower electronic states, in the DFT code, 2 runs (164 atoms): 92 to 105 s each on one H100."]}